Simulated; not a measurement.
{"material": "Pm-3m VRh₃(110) on P2₁/c La₂Si₂O₇(011)", "family": "metals on semiconductors and insulators", "design": {"substrate": "La2Si2O7", "film": "VRh3", "fit": 1}, "method": "One abrupt interface between two stoichiometric slabs in vacuum, at 0 K, with the film strained to the substrate. Indices are on the axes of each space group's standard setting. Each crystal was relaxed beforehand in r²SCAN+rVV10 in VASP. The learned potential PET-MAD ranked its faces and endings, and with D3 chose the arrangement, and but for magnetic metals and some other magnets set the film's thinning and inner displacements and each slab's far face, which DFT holds as they are. r²SCAN+rVV10 in our DFT code (PAW, 480 eV, dipole correction) relaxed up to 6 Å on each side of the interface, and the same atoms of each slab alone, for up to three pairs of endings. The values are those of the pair with the highest work of separation less the cost of its two cuts, which is the potential's less what the bare slabs gain in DFT. Band edges are those of the unstrained bulk crystals in HSE06, plus any spin–orbit shift from r²SCAN in VASP, lined up by the atoms' potentials in each slab's middle, and followed to the interface along any field there.", "check_against_measurements": {"summary": "The barriers were compared with published measurements on 249 pairs, whatever face was measured and with a pair's two barriers related by its measured gap, and were 0.45 eV off for electrons and 0.53 for holes (root mean square), with the largest misses on wide gaps. Their differences between two substrates under one metal beat predicting none, though for electrons only narrowly without the gaps of over 5 eV, but those between two metals on one substrate didn't: they were 0.44 eV off against 0.38, though 70% of those measured at 0.2 eV or more had the right sign. The works were compared with those of 62 pairs, mostly from liquid drops on ceramics or glass and then raised by 28% (the median by which the solid metals' calculated surface energies exceed their liquids' measured surface tensions), and were 0.76 J/m² too high on average, most of all on nitrides, SiC and diamond, and their differences were worse than predicting none (1.04 against 0.54 J/m²). The dipole is unchecked. Where two metals' barriers were calculated to differ by 0.65 eV or more, the measured difference was typically a third of that, so a ranking of metals is the calculation's, and may not hold in real contacts. The 25 electron barriers that were calculated at 0.6 eV or less, with 1.5 eV or more for holes, were 0.5 eV too low on average. About a fifth of the library was added after this comparison: most of its magnets, ordered alloys and semimetals, every crystal of over 24 atoms, and those with Pr, Nd or a noble gas. Eleven electron barriers with those metals, seven of them Cr's, were then 0.77 eV off, or 0.43 without Cr on BN, which was 2.2 eV too low. Three more were stopped unfinished.", "properties": {"electron barrier": {"bar": "missed, with an error in a change of substrate of 0.63 eV, against a bar of 0.40 and 1.31 for predicting no change", "least_change_taken_as_resolved": "0.65 eV"}, "hole barrier": {"bar": "missed, with an error in a change of substrate of 0.80 eV, against a bar of 0.40 and 1.71 for predicting no change", "least_change_taken_as_resolved": "0.8 eV"}}, "failed": {"a barrier's change between two metals on one substrate": "an error of 0.44 eV, against a bar of 0.40 and 0.38 for predicting no change", "work of separation": "an error in a change of 1.04 J/m², against a bar of 0.45 and 0.54 for predicting no change"}}, "known_limit": "Against measurements of liquid metals on crystals with a gap, this method's works of separation did worse than predicting no change. They are those of ideal, clean faces, and can be many times the measured ones, above all on diamond, SiC and nitrides.", "warnings": ["Only those faces of La₂Si₂O₇ that have small cells were tried, so it may have one of lower energy.", "Nothing tests how far the two crystals would react in time, or whether this interface could be grown. Other faces, endings or oxygen contents can give very different values."], "caution": "Some of these results are doubtful; see the notes after them.", "substrate": {"formula": "La2Si2O7", "space_group": "P2_1/c", "lattice_lengths_A": [5.424, 8.746, 14.177], "face": "(011)", "cells_in_the_ending": 1, "outer_planes_before_relaxing": "La, La at 0.4 Å, O₂ at 0.9 Å, O₃ at 1.4 Å (the cut goes through a plane of La₂O, and leaves it partly filled, with La)", "on_the_relaxed_bare_face": "each element's outermost atom lies at a depth of 0.0 Å for La, 0.2 Å for O and 1.2 Å for Si", "hse06_gap_eV": 6.95, "r2scan_rvv10_gap_without_spin_orbit_coupling_eV": 5.57, "spin_orbit_coupling_included": true, "bare_ionisation_energy_eV": 5.21, "bare_electron_affinity_eV": -1.74}, "film": {"formula": "VRh3", "space_group": "Pm-3m", "lattice_lengths_A": [3.769, 3.769, 3.769], "face": "(110)", "cells_in_the_ending": 1, "outer_planes_before_relaxing": "VRh, Rh₂ at 1.3 Å, VRh at 2.7 Å", "on_the_relaxed_bare_face": "each element's outermost atom lies at a depth of 0.0 Å for Rh and 0.1 Å for V", "note": "The lattice lengths are the unstrained crystal's, and the bare levels the strained film's.", "bare_work_function_eV": 4.38}, "fit": "4 cells of VRh₃(110) on 1 of La₂Si₂O₇(011), with [1-10] along [100], in 85.6 Å² and 212 atoms; the film is strained by +4.7% and +1.7% in the plane and −1.7% along its normal", "values": {"electron_barrier_eV": 3.11, "hole_barrier_eV": 3.83, "work_of_separation_J_per_m2": 1.55, "shortest_distance_across_A": 1.9, "interface_dipole_eV": 3.01}, "standard_errors": {}, "definitions": {"electron_barrier_eV": "The substrate's conduction edge less the Fermi level.", "hole_barrier_eV": "The Fermi level less the substrate's valence edge.", "work_of_separation_J_per_m2": "The energy to part the interface into two relaxed slabs, with the film still strained.", "shortest_distance_across_A": "The shortest distance between an atom of the substrate and one of the film.", "interface_dipole_eV": "How far joining raises the film's levels against the substrate's, from where a common vacuum level puts them."}, "search": ["the learned potential PET-MAD, with D3's dispersion, relaxed 32 placings of 3 pairs of endings, and has a work of separation of 1.67 J/m² for this one", "La₂Si₂O₇ ends, before relaxing and in one cell of its face, in La, La at 0.4 Å, O₂ at 0.9 Å, O₃ at 1.4 Å (the cut goes through a plane of La₂O, and leaves it partly filled, with La)", "VRh₃ ends, before relaxing and in one cell of its face, in VRh, Rh₂ at 1.3 Å, VRh at 2.7 Å"], "other_endings": ["in the same DFT with VRh₃ ending in Rh, VRh at 1.3 Å, Rh₂ at 2.7 Å (the cut goes through a plane of Rh₂, and leaves it partly filled, with Rh), which ranks 0.18 J/m² behind: electron barrier 3.61 eV, hole barrier 3.33 eV, dipole +2.24 eV and work of separation 1.51 J/m², with a bare work function of 4.11 eV for VRh₃ and Rh–O nearest across (its joined cell's furthest atom, of Rh, moved 2.05 Å; less sure, for states deep in a bare slab's gap, a rearranged joined cell and a rearranged bare slab)", "in the same DFT with VRh₃ ending in Rh₂, VRh at 1.3 Å, Rh₂ at 2.7 Å, which ranks 0.28 J/m² behind: electron barrier 3.60 eV, hole barrier 3.35 eV, dipole +2.48 eV and work of separation 1.28 J/m², with a bare work function of 4.34 eV for VRh₃ and Rh–O nearest across (its joined cell's furthest atom, of Rh, moved 1.02 Å; less sure, for states deep in a bare slab's gap)"], "bonding": "shortest distance across 1.90 Å (V–O, the film's atom first); contacts within 1.17 times their covalent radii and 0.7 Å of both atoms' shortest: V–O 4.7 per nm² at 1.90–2.31 Å, Rh–O 1.2 per nm² at 2.36 Å, Rh–La 8.2 per nm² at 2.52–4.00 Å", "structure": {"cell_A": [[5.424, 0.0, 0.0], [-0.094, 15.782, 0.0], [0.0, 0.0, 48.0]], "symbols": "La La O O O O O La O Si O O Si O Si Si O O O La O O O O La O O O Si Si O Si O O Si O La O O O O O La La La La O O O O O La O Si O O Si O Si Si O O O La O O O O La O O O Si Si O Si O O Si O La O O O O O La La La La O O O O O La O Si O O Si O Si Si O O O La O O O O La O O O Si Si O Si O O Si O La O O O O O La La Rh Rh V Rh Rh Rh V Rh Rh Rh V Rh Rh Rh V Rh Rh Rh V Rh Rh Rh V Rh Rh Rh V Rh Rh Rh V Rh Rh Rh V Rh Rh Rh V Rh Rh Rh V Rh Rh Rh V Rh Rh Rh V Rh Rh Rh V Rh Rh Rh V Rh Rh Rh V Rh Rh Rh V Rh Rh Rh V Rh Rh Rh V Rh Rh Rh V Rh", "substrate_atoms": 132, "positions_from_the_learned_potential_A": [[4.16, 8.81, 6.87], [4.36, 2.79, 7.08], [2.6, 10.46, 7.09], [-0.06, 10.71, 7.45], [1.25, 2.45, 7.3], [4.0, 0.8, 7.69], [0.51, 7.66, 7.53], [3.93, 12.67, 8.08], [2.92, 4.25, 8.27], [1.4, 10.67, 8.18], [3.04, 7.55, 8.39], [0.16, 4.46, 8.35], [1.49, 3.54, 8.48], [5.3, 14.54, 8.75], [1.48, 7.85, 8.82], [4.06, 15.57, 8.94], [1.75, 12.05, 8.91], [2.79, 14.56, 9.07], [1.4, 9.43, 9.25], [4.2, 5.78, 9.72], [1.45, 2.93, 10.02], [1.0, 6.94, 10.05], [4.53, 12.32, 10.17], [4.27, 0.71, 10.28], [1.28, 13.65, 10.66], [3.96, 10.02, 11.24], [2.75, 4.85, 11.41], [3.74, 7.36, 11.49], [1.52, 3.78, 11.41], [4.14, 11.61, 11.55], [0.16, 4.64, 11.69], [4.21, 0.27, 11.84], [-0.08, 15.01, 12.19], [2.79, 12.22, 12.22], [3.97, 8.76, 12.23], [2.75, 15.26, 12.26], [1.4, 6.82, 12.39], [-0.04, 11.92, 12.55], [1.87, 2.88, 12.7], [4.5, 1.54, 12.79], [5.34, 8.67, 13.13], [2.75, 8.84, 13.33], [4.08, 3.81, 13.53], [1.36, 0.88, 13.68], [4.07, 13.66, 13.96], [1.35, 10.73, 14.12], [2.68, 5.7, 14.31], [0.09, 5.87, 14.52], [0.93, 13.0, 14.85], [3.55, 11.66, 14.94], [0.04, 2.62, 15.09], [4.02, 7.72, 15.26], [2.58, 15.06, 15.38], [1.45, 5.78, 15.41], [2.63, 2.32, 15.42], [-0.01, 15.32, 15.46], [1.21, 14.27, 15.81], [5.3, 9.88, 15.91], [1.28, 2.92, 16.1], [3.94, 10.74, 16.21], [1.74, 7.15, 16.21], [2.71, 9.69, 16.32], [1.45, 4.51, 16.41], [4.11, 0.99, 16.9], [1.22, 13.83, 17.37], [0.89, 2.11, 17.44], [4.54, 7.59, 17.48], [4.11, 11.64, 17.55], [1.32, 8.71, 18.03], [3.98, 5.18, 18.51], [2.71, 0.0, 18.61], [3.69, 2.54, 18.71], [1.39, 14.73, 18.72], [4.15, 6.77, 18.82], [0.03, 15.59, 19.01], [4.12, 11.21, 19.12], [5.34, 10.16, 19.47], [2.79, 7.38, 19.5], [3.97, 3.91, 19.51], [2.75, 10.42, 19.54], [1.4, 1.97, 19.67], [5.38, 7.08, 19.83], [1.78, 13.81, 19.98], [4.4, 12.47, 20.07], [5.34, 3.82, 20.41], [2.75, 3.99, 20.61], [3.98, 14.75, 20.81], [1.26, 11.81, 20.96], [4.07, 8.82, 21.24], [1.35, 5.88, 21.4], [2.68, 0.85, 21.59], [0.09, 1.02, 21.8], [0.93, 8.15, 22.13], [3.55, 6.81, 22.22], [-0.05, 13.55, 22.37], [4.02, 2.88, 22.54], [2.58, 10.21, 22.66], [1.45, 0.94, 22.66], [2.51, 13.26, 22.7], [0.01, 10.45, 22.72], [1.22, 9.41, 23.1], [5.26, 5.08, 23.24], [1.18, 13.88, 23.42], [3.89, 5.92, 23.51], [1.68, 2.36, 23.35], [2.68, 4.84, 23.47], [1.37, 15.49, 23.69], [4.09, 11.91, 24.17], [1.15, 8.95, 24.68], [0.74, 13.21, 24.8], [4.39, 2.84, 24.93], [3.89, 6.74, 24.93], [1.2, 3.9, 25.1], [4.41, 0.46, 25.93], [2.53, 10.98, 25.68], [3.42, 13.66, 25.69], [1.25, 10.03, 25.93], [3.87, 2.0, 26.18], [-0.02, 11.0, 26.06], [3.87, 5.96, 26.39], [5.27, 5.23, 26.51], [2.27, 2.05, 26.3], [4.05, 14.77, 26.6], [2.5, 5.19, 26.54], [1.54, 12.72, 26.98], [4.58, 2.39, 27.61], [1.43, 9.27, 27.35], [3.83, 7.05, 27.64], [0.02, 14.47, 27.35], [2.94, 14.96, 27.81], [1.15, 7.05, 27.44], [1.12, 0.79, 27.86], [2.73, 0.71, 41.13], [5.32, 0.69, 41.13], [3.94, 14.52, 40.01], [1.22, 14.51, 39.87], [5.38, 0.71, 38.6], [2.65, 0.7, 38.6], [1.23, 14.52, 37.34], [3.94, 14.51, 37.29], [2.66, 0.7, 36.01], [5.37, 0.7, 36.01], [3.94, 14.51, 34.7], [1.22, 14.51, 34.7], [5.37, 0.74, 33.37], [2.68, 0.64, 33.42], [1.37, 14.49, 32.22], [4.07, 14.48, 32.11], [2.58, 0.52, 30.78], [5.26, 1.03, 30.68], [3.39, 14.57, 29.65], [0.56, 14.47, 29.99], [2.71, 4.66, 41.13], [5.29, 4.64, 41.13], [4.01, 2.68, 40.01], [1.29, 2.68, 39.87], [5.36, 4.65, 38.6], [2.63, 4.64, 38.6], [1.3, 2.68, 37.34], [4.01, 2.68, 37.29], [2.64, 4.65, 36.01], [5.35, 4.65, 36.01], [4.01, 2.68, 34.7], [1.29, 2.68, 34.7], [5.34, 4.61, 33.38], [2.65, 4.73, 33.38], [1.12, 2.68, 32.2], [3.77, 2.69, 32.16], [2.71, 4.96, 30.68], [5.34, 4.38, 30.71], [4.24, 2.74, 29.47], [1.79, 2.76, 29.84], [2.68, 8.61, 41.13], [5.27, 8.58, 41.13], [3.99, 6.63, 40.01], [1.27, 6.62, 39.87], [5.34, 8.6, 38.6], [2.61, 8.59, 38.6], [1.27, 6.62, 37.34], [3.98, 6.62, 37.29], [2.62, 8.6, 36.01], [5.33, 8.6, 36.01], [3.98, 6.62, 34.7], [1.27, 6.62, 34.7], [5.34, 8.68, 33.38], [2.63, 8.55, 33.41], [1.47, 6.62, 32.27], [4.18, 6.66, 32.12], [2.57, 8.47, 30.72], [5.26, 8.83, 30.72], [3.76, 6.75, 29.58], [0.83, 6.61, 29.94], [2.66, 12.55, 41.13], [5.25, 12.53, 41.13], [3.97, 10.57, 40.01], [1.25, 10.57, 39.87], [5.31, 12.54, 38.6], [2.58, 12.54, 38.6], [1.25, 10.57, 37.34], [3.96, 10.57, 37.29], [2.59, 12.54, 36.01], [5.3, 12.54, 36.01], [3.96, 10.57, 34.7], [1.25, 10.57, 34.7], [5.29, 12.46, 33.35], [2.58, 12.57, 33.37], [1.16, 10.57, 32.02], [3.75, 10.56, 32.13], [2.51, 12.62, 30.62], [5.23, 12.18, 30.63], [3.85, 10.52, 29.71], [1.48, 10.49, 29.36]], "relaxed_positions_A": [[4.16, 8.81, 6.87], [4.36, 2.79, 7.08], [2.6, 10.46, 7.09], [-0.06, 10.71, 7.45], [1.25, 2.45, 7.3], [4.0, 0.8, 7.69], [0.51, 7.66, 7.53], [3.93, 12.67, 8.08], [2.92, 4.25, 8.27], [1.4, 10.67, 8.18], [3.04, 7.55, 8.39], [0.16, 4.46, 8.35], [1.49, 3.54, 8.48], [5.3, 14.54, 8.75], [1.48, 7.85, 8.82], [4.06, 15.57, 8.94], [1.75, 12.05, 8.91], [2.79, 14.56, 9.07], [1.4, 9.43, 9.25], [4.2, 5.78, 9.72], [1.45, 2.93, 10.02], [1.0, 6.94, 10.05], [4.53, 12.32, 10.17], [4.27, 0.71, 10.28], [1.28, 13.65, 10.66], [3.96, 10.02, 11.24], [2.75, 4.85, 11.41], [3.74, 7.36, 11.49], [1.52, 3.78, 11.41], [4.14, 11.61, 11.55], [0.16, 4.64, 11.69], [4.21, 0.27, 11.84], [-0.08, 15.01, 12.19], [2.79, 12.22, 12.22], [3.97, 8.76, 12.23], [2.75, 15.26, 12.26], [1.4, 6.82, 12.39], [-0.04, 11.92, 12.55], [1.87, 2.88, 12.7], [4.5, 1.54, 12.79], [5.34, 8.67, 13.13], [2.75, 8.84, 13.33], [4.08, 3.81, 13.53], [1.36, 0.88, 13.68], [4.07, 13.66, 13.96], [1.35, 10.73, 14.12], [2.68, 5.7, 14.31], [0.09, 5.87, 14.52], [0.93, 13.0, 14.85], [3.55, 11.66, 14.94], [0.04, 2.62, 15.09], [4.02, 7.72, 15.26], [2.58, 15.06, 15.38], [1.45, 5.78, 15.41], [2.63, 2.32, 15.42], [-0.01, 15.32, 15.46], [1.21, 14.27, 15.81], [5.3, 9.88, 15.91], [1.28, 2.92, 16.1], [3.94, 10.74, 16.21], [1.74, 7.15, 16.21], [2.71, 9.69, 16.32], [1.45, 4.51, 16.41], [4.11, 0.99, 16.9], [1.22, 13.83, 17.37], [0.89, 2.11, 17.44], [4.54, 7.59, 17.48], [4.11, 11.64, 17.55], [1.32, 8.71, 18.03], [3.98, 5.18, 18.51], [2.71, 0.0, 18.61], [3.69, 2.54, 18.71], [1.39, 14.73, 18.72], [4.15, 6.77, 18.82], [0.03, 15.59, 19.01], [4.12, 11.21, 19.12], [5.34, 10.16, 19.47], [2.79, 7.38, 19.5], [3.97, 3.91, 19.51], [2.75, 10.42, 19.54], [1.4, 1.97, 19.67], [5.38, 7.08, 19.83], [1.78, 13.81, 19.98], [4.4, 12.47, 20.07], [5.34, 3.82, 20.41], [2.75, 3.99, 20.61], [3.98, 14.75, 20.81], [1.26, 11.81, 20.96], [4.07, 8.82, 21.24], [1.35, 5.88, 21.4], [2.68, 0.85, 21.59], [0.09, 1.02, 21.8], [0.93, 8.15, 22.13], [3.55, 6.81, 22.22], [-0.05, 13.55, 22.37], [4.02, 2.88, 22.54], [2.58, 10.21, 22.66], [1.45, 0.94, 22.66], [2.47, 13.24, 22.76], [0.0, 10.45, 22.72], [1.22, 9.41, 23.1], [5.26, 5.07, 23.25], [1.14, 13.9, 23.44], [3.89, 5.92, 23.51], [1.68, 2.38, 23.34], [2.68, 4.83, 23.48], [1.38, 15.5, 23.7], [4.04, 11.9, 24.17], [1.16, 8.95, 24.68], [0.64, 13.31, 24.85], [4.39, 2.76, 24.92], [3.89, 6.76, 24.93], [1.21, 3.88, 25.11], [4.41, 0.42, 26.06], [2.47, 11.03, 25.69], [3.37, 13.63, 25.7], [1.23, 10.02, 25.93], [3.85, 1.98, 26.21], [-0.07, 10.96, 26.05], [3.9, 5.96, 26.39], [5.31, 5.24, 26.48], [2.25, 2.01, 26.35], [3.88, 14.75, 26.67], [2.54, 5.16, 26.53], [1.38, 12.73, 26.97], [4.57, 2.47, 27.61], [1.45, 9.27, 27.35], [3.87, 7.04, 27.66], [-0.35, 14.4, 27.74], [2.66, 14.91, 27.75], [1.19, 7.03, 27.43], [1.02, 0.78, 27.89], [2.81, 0.72, 41.14], [5.4, 0.7, 41.14], [4.02, 14.53, 40.02], [1.3, 14.52, 39.88], [5.46, 0.71, 38.61], [2.73, 0.71, 38.61], [1.3, 14.52, 37.36], [4.01, 14.52, 37.3], [2.74, 0.71, 36.02], [5.45, 0.71, 36.02], [4.01, 14.52, 34.71], [1.3, 14.52, 34.71], [5.45, 0.73, 33.38], [2.76, 0.65, 33.41], [1.52, 14.51, 32.23], [4.12, 14.47, 32.05], [2.72, 0.48, 30.71], [5.34, 1.02, 30.69], [3.58, 14.51, 29.49], [0.71, 14.43, 30.1], [2.78, 4.67, 41.14], [5.37, 4.65, 41.14], [4.09, 2.69, 40.02], [1.37, 2.68, 39.88], [5.44, 4.66, 38.61], [2.71, 4.65, 38.61], [1.37, 2.69, 37.36], [4.08, 2.68, 37.3], [2.72, 4.66, 36.02], [5.43, 4.66, 36.02], [4.08, 2.68, 34.71], [1.37, 2.68, 34.71], [5.43, 4.64, 33.39], [2.73, 4.73, 33.39], [1.18, 2.66, 32.18], [3.88, 2.7, 32.12], [2.81, 4.99, 30.67], [5.41, 4.41, 30.7], [4.31, 2.78, 29.47], [1.87, 2.78, 29.88], [2.76, 8.61, 41.14], [5.35, 8.59, 41.14], [4.07, 6.64, 40.02], [1.35, 6.63, 39.88], [5.41, 8.6, 38.61], [2.68, 8.6, 38.61], [1.35, 6.63, 37.36], [4.06, 6.63, 37.3], [2.69, 8.6, 36.02], [5.41, 8.6, 36.02], [4.06, 6.63, 34.71], [1.35, 6.63, 34.71], [5.41, 8.67, 33.4], [2.71, 8.57, 33.42], [1.52, 6.62, 32.26], [4.23, 6.68, 32.11], [2.64, 8.51, 30.74], [5.3, 8.82, 30.73], [3.81, 6.81, 29.56], [0.95, 6.65, 29.92], [2.74, 12.56, 41.14], [5.32, 12.54, 41.14], [4.04, 10.58, 40.02], [1.32, 10.57, 39.88], [5.39, 12.55, 38.61], [2.66, 12.54, 38.61], [1.33, 10.58, 37.36], [4.04, 10.58, 37.3], [2.67, 12.55, 36.02], [5.38, 12.55, 36.02], [4.04, 10.57, 34.71], [1.33, 10.57, 34.71], [5.36, 12.49, 33.37], [2.65, 12.58, 33.38], [1.27, 10.59, 32.06], [3.78, 10.58, 32.1], [2.7, 12.6, 30.54], [5.35, 12.12, 30.65], [3.97, 10.49, 29.65], [1.47, 10.46, 29.38]], "largest_force_eV_per_A": 0.036}, "notes_on_the_results": {"warnings": ["Alone, the slab of La₂Si₂O₇ has states deep in its gap, as a face that isn't fully reconstructed does. Its bare levels, the dipole and the work may therefore be far from a real surface's, and so may the line-up where the crystals hardly bond."]}, "run_times": ["structure search with the learned potential PET-MAD and D3 (212 atoms): 1,115 s on 16 vCPUs (AMD EPYC).", "r²SCAN+rVV10 potentials and edges of a bulk crystal in our DFT code (44 atoms): 11 s on 16 vCPUs (AMD EPYC).", "HSE06 band edges of a bulk crystal in our DFT code (44 atoms): 19 s on 60 vCPUs (AMD EPYC).", "r²SCAN+rVV10 relaxation of a slab in our DFT code, 7 runs (80 to 212 atoms): 107 to 2,774 s each on 16 vCPUs (AMD EPYC).", "r²SCAN+rVV10 single point of a slab in our DFT code, 3 runs (212 atoms): 183 to 342 s each on 60 vCPUs (AMD EPYC, Intel Xeon).", "r²SCAN+rVV10 single point of a slab in our DFT code, 4 runs (80 to 132 atoms): 69 to 94 s each on 16 vCPUs (AMD EPYC)."]}